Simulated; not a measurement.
{"formula": "Rb4LiCu3F12", "space_group": "I4/mmm", "property": "effective masses", "method": {"name": "r²SCAN without spin–orbit coupling or phonons, as the bare bands' conductivity masses, averaged over each edge's carriers at 300 K", "program": "The DFT code and BoltzTraP2 26.3.1", "known_error": "We have no test on magnets, whose masses depend strongly on the functional."}, "notes": ["A carrier's mass is the harmonic mean over directions.", "The distance to the next band is the least at one k-point, among the states within 0.1 eV of the edge.", "The moments are held in their order, which a real crystal may have lost at 300 K. Another order, even of nearly the same energy, can halve or double a heavy mass.", "Values are capped at 50 mₑ. A heavier mass is only rough, and the interpolation's noise can make it far too light.", "The calculated cell is nearly 8 copies of a smaller one. That folds the bands, so the next band can be the same one, brought from another wavevector.", "The remaining notes are on the crystal's structure and ground state.", "r²SCAN can choose the wrong magnetic order, or give one to a crystal that really has none."], "caution": "Some of these results are doubtful; see the notes after them.", "values": {"electron_mass_mₑ": 0.76, "electron_masses_by_direction_mₑ": {"in the ab plane": 0.51, "along c": "over 50"}, "electron_density_of_states_mass_mₑ": 1.7, "effective_density_of_conduction_states_at_300_K_per_cm3": 5.7e+19, "distance_to_the_next_conduction_band_of_its_spin_eV": 0.26, "hole_mass_mₑ": 0.9, "hole_masses_by_direction_mₑ": {"in the ab plane": 0.64, "along c": 4.6}, "hole_density_of_states_mass_mₑ": 4.8, "effective_density_of_valence_states_at_300_K_per_cm3": 2.6e+20, "distance_to_the_next_valence_band_of_its_spin_eV": 0.0}, "structure": {"cell": {"a": 8.29, "c": 7.94}, "sites": [["Rb", "8f", 0.25, 0.25, 0.25], ["Li", "2a", 0, 0, 0], ["Cu", "2b", 0, 0, 0.5], ["Cu", "4c", 0, 0.5, 0], ["F", "4d", 0, 0.5, 0.25], ["F", "4e", 0, 0, 0.2579], ["F", "8i", 0.273, 0, 0], ["F", "8j", 0.2638, 0.5, 0]], "relaxed_in": "r²SCAN", "starting_structure": "a guess, made by putting other elements into another crystal's structure, and relaxing or resizing it with learned potentials"}, "ground_state": {"method": "r²SCAN", "program": "dft", "energy_above_hull_meV_per_atom": 0, "magnetic_order": "antiferromagnetic", "kind_of_order_is_decided_in_this_method": false}, "notes_on_the_results": {"notes": ["Electrons: 0.51 mₑ in the ab plane and 290 along c, with a harmonic mean of 0.76. Their density-of-states mass, with all bands and valleys, is 1.73 mₑ. At the edge's own wavevector, the next band of its spin lies 0.37 eV higher. Among the states within 0.1 eV of the edge, that vertical distance falls to about 0.26 eV.", "The gap of these bands, 0.44 eV, is well under HSE06's, 1.65, but HSE06 can overstate the gaps of such compounds, so either may be the nearer.", "The real crystal may be a metal, without these band edges.", "The remaining notes are on the crystal's structure and ground state.", "The crystal's relaxation began in space group Im-3m with 20 atoms in the primitive cell, and didn't keep that symmetry.", "The magnetic order is undecided, since the states that were compared may fill their orbitals differently.", "Against the structure on which the magnetic orders were first compared, the lowest one's relaxation strains the crystal by up to 2.6% and shifts atoms by up to 0.11 Å.", "Without a U, the gap in r²SCAN of a compound with moments on an open d shell can be several times too narrow."]}, "run_times": {"this_property": ["r²SCAN single point with band energies, 9 runs (40 atoms, 256 k-points, spin-polarised): from 25 s (bands at 1 k-point) to 6.6 min (bands at 160 k-points) on 16 vCPUs, summing to 25 min.", "BoltzTraP2, band interpolation and Boltzmann transport (40 atoms, 8 bands, 589 irreducible k-points): 16 s on 4 vCPUs (AMD EPYC).", "Together these used 6.7 vCPU-hours."]}}